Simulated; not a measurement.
{"material": "F-43m ScPdSb(100) on Fm-3m BaS(100)", "family": "junctions of semiconductors and insulators", "design": {"substrate": "BaS", "film": "ScPdSb", "fit": 1}, "method": "One abrupt interface between two stoichiometric slabs in vacuum, at 0 K, with the film strained to the substrate. Indices are on the axes of each space group's standard setting. Each crystal was relaxed beforehand in r²SCAN+rVV10 in VASP. The learned potential PET-MAD ranked its faces and endings, and with D3 chose the arrangement, and but for magnetic metals and some other magnets set the film's thinning and inner displacements and each slab's far face, which DFT holds as they are. r²SCAN+rVV10 in our DFT code (PAW, 480 eV, dipole correction) relaxed up to 6 Å on each side of the interface, and the same atoms of each slab alone, for up to three pairs of endings. The values are those of the pair with the highest work of separation less the cost of its two cuts, which is the potential's less what the bare slabs gain in DFT. Band edges are those of the unstrained bulk crystals in HSE06, plus any spin–orbit shift from r²SCAN in VASP, lined up by the atoms' potentials in each slab's middle, and followed to the interface along any field there.", "check_against_measurements": {"summary": "The valence offsets were compared with published measurements on 103 pairs, whatever face was measured, and the conduction offsets on 40, many of them derived from measured gaps. They were 0.91 and 0.93 eV off (root mean square). Half of the valence offsets were within 0.38 eV, but 19 missed by over 1 eV, and the worst by 3.9 eV. Sorted afterwards, those with a face that is said to be made neutral by a partly filled plane, or with a warning of a field, did no better than predicting no change, and those with a gap of over 6 eV were about 1.2 eV off. The work and the dipole are unchecked. About a fifth of the library was added after this comparison: most of its magnets, ordered alloys and semimetals, every crystal of over 24 atoms, and those with Pr, Nd or a noble gas.", "properties": {"valence offset": {"bar": "missed, with a mean error in a change of 0.92 eV, against a bar of 0.35 and 1.76 for predicting no change", "least_change_taken_as_resolved": "0.95 eV"}, "conduction offset": {"bar": "missed, with a mean error in a change of 0.70 eV, against a bar of 0.35 and 1.42 for predicting no change", "least_change_taken_as_resolved": "0.95 eV"}}}, "known_limit": "Our DFT code often warns that a k-mesh, which is shifted off Γ, lacks the crystal's symmetry. For 107 bulk crystals with that warning, the HSE06 gaps were within 0.1 eV of VASP's. Its effect on the slabs is untested.", "warnings": ["Nothing tests how far the two crystals would react in time, or whether this interface could be grown. Other faces, endings or oxygen contents can give very different values."], "caution": "Some of these results are doubtful; see the notes after them.", "substrate": {"formula": "BaS", "space_group": "Fm-3m", "lattice_lengths_A": [6.388, 6.388, 6.388], "face": "(100)", "cells_in_the_ending": 1, "outer_planes_before_relaxing": "BaS, BaS at 3.2 Å", "on_the_relaxed_bare_face": "each element's outermost atom lies at a depth of 0.0 Å for Ba and 0.0 Å for S", "hse06_gap_eV": 3.07, "r2scan_rvv10_gap_without_spin_orbit_coupling_eV": 2.5, "spin_orbit_coupling_included": true, "bare_ionisation_energy_eV": 4.93, "bare_electron_affinity_eV": 1.86}, "film": {"formula": "ScPdSb", "space_group": "F-43m", "lattice_lengths_A": [6.328, 6.328, 6.328], "face": "(100)", "cells_in_the_ending": 2, "outer_planes_before_relaxing": "Pd, Sc₂Sb₂ at 1.6 Å", "on_the_relaxed_bare_face": "each element's outermost atom lies at a depth of 0.0 Å for Pd, 1.1 Å for Sb and 1.2 Å for Sc", "note": "The lattice lengths are the unstrained crystal's, and the bare levels the strained film's.", "hse06_gap_eV": 0.4, "r2scan_rvv10_gap_without_spin_orbit_coupling_eV": 0.33, "spin_orbit_coupling_included": true, "bare_ionisation_energy_eV": 3.85, "bare_electron_affinity_eV": 3.45}, "fit": "2 cells of ScPdSb(100) on 2 of BaS(100), with [001] along [001], in 40.8 Å² and 66 atoms; the film is strained by +0.9% and +0.9% in the plane and −0.9% along its normal", "values": {"valence_offset_eV": 3.21, "conduction_offset_eV": 0.55, "work_of_separation_J_per_m2": 1.16, "shortest_distance_across_A": 2.72, "interface_dipole_eV": 2.14, "alignment": "a broken gap (type III), with the lower conduction edge in BaS and the higher valence edge in ScPdSb"}, "standard_errors": {"valence_offset_eV": 0.2, "conduction_offset_eV": 0.2, "interface_dipole_eV": 0.2}, "definitions": {"valence_offset_eV": "The film's valence edge less the substrate's.", "conduction_offset_eV": "The film's conduction edge less the substrate's.", "work_of_separation_J_per_m2": "The energy to part the interface into two relaxed slabs, with the film still strained.", "shortest_distance_across_A": "The shortest distance between an atom of the substrate and one of the film.", "interface_dipole_eV": "How far joining raises the film's levels against the substrate's, from where a common vacuum level puts them.", "standard_errors": "Rough allowances for tied endings, a field in a slab, charge in r²SCAN's bands or a semimetal's gap on the k-mesh. They aren't statistical, and leave out the method's own error."}, "search": ["the learned potential PET-MAD, with D3's dispersion, relaxed 32 placings, and has a work of separation of 1.26 J/m² for this one", "BaS ends, before relaxing and in one cell of its face, in BaS, BaS at 3.2 Å", "ScPdSb(100) is made neutral by a partly filled outer plane, and ends, before relaxing and in 2 cells of its face, in Pd, Sc₂Sb₂ at 1.6 Å"], "other_endings": [], "bonding": "shortest distance across 2.72 Å (Pd–S, the film's atom first); contacts within 1.17 times their covalent radii and 0.7 Å of both atoms' shortest: Pd–S 4.9 per nm² at 2.72 Å, Sc–S 4.9 per nm² at 2.80–2.81 Å, Pd–Ba 4.9 per nm² at 3.13 Å, Sb–Ba 4.9 per nm² at 3.35 Å", "structure": {"cell_A": [[4.517, 4.517, 0.0], [-4.517, 4.517, 0.0], [0.0, 0.0, 53.76]], "symbols": "Ba S Ba S Ba S Ba S Ba S Ba S Ba S Ba S Ba S Ba S Ba S Ba S Pd Sc Sb Sc Sb Pd Pd Sc Sb Sc Sb Pd Pd Sc Sb Sc Sb Pd Pd Sc Sb Sc Sb Pd Pd Sc Sb Sc Sb Pd Pd Sc Sb Sc Sb Pd Pd Sc Sb Sc Sb Pd", "substrate_atoms": 24, "positions_from_the_learned_potential_A": [[-2.26, 6.78, 7.39], [-4.51, 4.52, 7.39], [0.0, 0.0, 10.53], [2.26, 2.26, 10.52], [2.26, 2.26, 13.74], [0.0, 0.0, 13.74], [0.0, 0.0, 16.93], [2.26, 2.26, 16.93], [-2.24, 6.77, 20.1], [-0.0, 0.02, 20.11], [-0.0, 0.13, 23.23], [-2.2, 6.77, 23.6], [-2.26, 2.26, 7.39], [0.0, 4.52, 7.39], [0.0, 4.52, 10.53], [-2.26, 2.26, 10.52], [2.26, 6.78, 13.74], [0.0, 4.52, 13.74], [0.0, 4.52, 16.93], [2.26, 6.78, 16.93], [2.24, 6.77, 20.11], [-0.0, 4.5, 20.11], [-0.01, 4.37, 23.23], [2.19, 6.77, 23.59], [-2.25, 4.53, 46.37], [2.26, 2.36, 45.16], [4.38, 4.53, 45.33], [2.26, 6.7, 45.17], [0.15, 4.52, 45.33], [-0.0, 2.26, 43.66], [-0.0, 6.78, 43.66], [0.0, 4.52, 42.14], [-2.26, 2.26, 42.11], [-0.0, 0.0, 42.14], [-2.26, 6.78, 42.11], [-2.26, 4.52, 40.57], [2.26, 4.52, 40.57], [2.26, 2.26, 39.0], [0.0, 0.0, 39.0], [2.26, 6.78, 39.0], [0.0, 4.52, 39.0], [-0.0, 2.26, 37.43], [-0.0, 6.78, 37.43], [-0.0, 4.52, 35.87], [-2.26, 2.26, 35.86], [4.52, 4.52, 35.87], [2.26, 2.26, 35.86], [-2.26, 4.52, 34.3], [2.26, 4.52, 34.3], [2.26, 2.26, 32.73], [0.0, 0.0, 32.73], [2.26, 6.78, 32.73], [0.0, 4.52, 32.73], [-0.0, 2.26, 31.16], [-0.0, 6.78, 31.16], [-0.0, 4.52, 29.62], [2.25, 6.77, 29.6], [4.52, 4.52, 29.62], [2.26, 2.26, 29.6], [-2.26, 4.52, 28.06], [2.26, 4.52, 28.06], [2.11, 2.26, 26.36], [-0.0, 0.07, 26.57], [-2.11, 2.26, 26.37], [-0.0, 4.44, 26.57], [0.01, 6.77, 25.26]], "relaxed_positions_A": [[-2.26, 6.78, 7.39], [-4.51, 4.52, 7.39], [0.0, 0.0, 10.53], [2.26, 2.26, 10.52], [2.26, 2.26, 13.74], [0.0, 0.0, 13.74], [0.0, 0.0, 16.93], [2.26, 2.26, 16.93], [-2.23, 6.78, 20.12], [-0.0, 0.02, 20.1], [-0.0, 0.15, 23.22], [-2.16, 6.77, 23.56], [-2.26, 2.26, 7.39], [0.0, 4.52, 7.39], [0.0, 4.52, 10.53], [-2.26, 2.26, 10.52], [2.26, 6.78, 13.74], [0.0, 4.52, 13.74], [0.0, 4.52, 16.93], [2.26, 6.78, 16.93], [2.23, 6.78, 20.12], [-0.0, 4.5, 20.1], [-0.0, 4.36, 23.22], [2.16, 6.77, 23.55], [-2.25, 4.53, 46.4], [2.27, 2.35, 45.19], [4.39, 4.53, 45.36], [2.26, 6.7, 45.19], [0.15, 4.52, 45.35], [0.0, 2.26, 43.68], [0.0, 6.78, 43.68], [0.0, 4.52, 42.17], [-2.26, 2.26, 42.13], [-0.0, 0.0, 42.17], [-2.26, 6.78, 42.13], [-2.26, 4.52, 40.59], [2.26, 4.52, 40.59], [2.26, 2.26, 39.03], [0.0, -0.0, 39.03], [2.26, 6.77, 39.03], [0.0, 4.52, 39.03], [-0.0, 2.26, 37.46], [-0.0, 6.77, 37.46], [0.0, 4.52, 35.89], [-2.26, 2.26, 35.89], [4.52, 4.52, 35.89], [2.26, 2.26, 35.89], [-2.26, 4.52, 34.32], [2.26, 4.52, 34.32], [2.26, 2.26, 32.75], [0.0, -0.0, 32.75], [2.26, 6.77, 32.75], [0.0, 4.52, 32.75], [-0.0, 2.26, 31.18], [-0.0, 6.77, 31.18], [-0.0, 4.52, 29.63], [2.26, 6.77, 29.61], [4.52, 4.52, 29.63], [2.26, 2.26, 29.61], [-2.26, 4.52, 28.08], [2.26, 4.52, 28.07], [2.15, 2.26, 26.35], [-0.0, 0.07, 26.58], [-2.15, 2.26, 26.36], [-0.0, 4.45, 26.58], [0.0, 6.77, 25.21]], "largest_force_eV_per_A": 0.015}, "notes_on_the_results": {"warnings": ["The slab of BaS carries a field, by which its levels are put 0.13 eV lower at the interface than in its middle. The values are less sure for that.", "ScPdSb's bare levels, and so the dipole, are those of its partly filled plane, and may be far from a real surface's. So may the line-up, where the crystals hardly bond.", "In r²SCAN's narrower gaps the two crystals' bands overlap, so charge that passes between them may make the offsets too small."]}, "run_times": ["structure search with the learned potential PET-MAD and D3 (66 atoms): 150 s on 16 vCPUs (AMD EPYC).", "r²SCAN+rVV10 potentials and edges of a bulk crystal in our DFT code, 2 runs (2 to 3 atoms): 5 to 10 s each on 16 vCPUs (AMD EPYC, Intel Xeon).", "HSE06 band edges of a bulk crystal in our DFT code, 2 runs (2 to 3 atoms): 8 to 9 s each on 16 vCPUs (AMD EPYC).", "r²SCAN+rVV10 relaxation of a slab in our DFT code, 3 runs (24 to 66 atoms): 16 to 454 s each on 16 vCPUs (AMD EPYC, Intel Xeon).", "r²SCAN+rVV10 single point of a slab in our DFT code, 3 runs (24 to 66 atoms): 22 to 133 s each on 16 vCPUs (Intel Xeon)."]}